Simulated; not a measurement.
{"property": "segregation of a dopant, solute or vacancy to a planar fault", "host": "BAs", "host_structure": "zinc-blende", "fault": "coherent twin boundary on (1 1 1)", "guest": "interstitial He, neutral", "series": ["Interstitials at the coherent twin boundary on (1 1 1) in zinc-blende BAs"], "definition": "A segregation energy is that of the cell with the guest at a site, less that with it at the reference, 5.9 Å from the fault's middle. A negative one means that the fault binds the guest. The twin is a rotated one, which keeps the crystal's polarity. The record is for this charge alone, which needn't be the stable one.", "method": "r²SCAN in VASP 6.6.1, with plane waves and PAW, in a fixed periodic cell of 288 sites, in which the faults lie 17 Å apart and the guest 11.7 Å from its images. The learned potential PET-MAD, which knows no charge, relaxed 35 starts, in the empty spheres and bonds near the fault and far from it. r²SCAN relaxed every atom from 8 starts, among them the potential's lowest forms, shaken and without symmetry. It took the PAW files As, B and He, and our own optimiser moved the atoms. Any Bader charges are critic2's, on VASP's grid, and any moments are within the PAW spheres. The plane waves had a cutoff of 520 eV, with Gaussian smearing of 0.01 eV, and energies are taken to zero width. The k-mesh was 2×2×1, shifted off Γ. Each final structure was run with and without spin, unless it had closed shells and a gap of over 0.4 eV, and the lower state kept. HSE06 and PBEsol repeated the main sites as single points on r²SCAN's structures, at 520 and 520 eV. The structures were scaled by 0.998 for PBEsol, which brings the pure host to that functional's own volume. HSE06 began from r²SCAN's spin, at the one k-point (¼, ¼, ¼) and with a coarser grid for the orbitals, and its energies add r²SCAN's change from those to its own mesh and grid. There is no spin–orbit coupling, and no vibration or temperature. Neighbours are listed out to 2.53 Å, or to 1.22 times the nearest one's distance if that is more. The clean fault's and the perfect crystal's values are from smaller cells, with their own meshes and cutoffs.", "known_errors": "No segregation energy has been checked against a measurement. Wider or longer cells moved ten guests' energies by 0.003 eV (3%) on average, and at most by 0.019. A search with about three times the starts, and harder shakes, changed one of 32 cases drawn at random by over 0.01 eV: an interstitial H, by 0.08. None of those guests had a lone pair. Any checks and tests that are quoted were made in another program, our DFT code, on like cells. On 33 cases in semiconductors, the two programs' segregation energies differed on average by 0.005 eV (2%) in r²SCAN and 0.004 (2%) in HSE06, and at most by 0.04 of 1.5 eV.", "segregation_energy_on_the_lowest_site_found_in_the_fault's_own_layers_eV": {"r2SCAN": -0.426, "HSE06": -0.414, "PBEsol": -0.378}, "agreement": "The methods agree on the sign. They span 0.048, or 12% of their mean size.", "sites": [{"height_ang": -0.06, "segregation_energy_eV": {"r2SCAN": -0.426, "HSE06": -0.414, "PBEsol": -0.378}, "r2SCAN": {"neighbours_ang": "3 B at 2.226, 3 As at 2.291, 3 As at 2.586, 3 B at 2.657", "bader_charge_e": -0.1, "gap_on_a_mesh_that_misses_the_band_edges_eV": 1.74}}, {"height_ang": 2.43, "segregation_energy_eV": {"r2SCAN": 0.015}, "r2SCAN": {"neighbours_ang": "3 B at 2.112, 1 B at 2.115, 4 As at 2.421, 2 As at 2.424", "bader_charge_e": -0.1, "gap_on_a_mesh_that_misses_the_band_edges_eV": 1.74}}, {"height_ang": 5.19, "segregation_energy_eV": {"r2SCAN": 0.0}, "r2SCAN": {"neighbours_ang": "4 B at 2.112, 6 As at 2.422", "bader_charge_e": -0.1, "gap_on_a_mesh_that_misses_the_band_edges_eV": 1.74}}, {"height_ang": -5.88, "role": "the reference", "stands_at_eV": 0.0, "r2SCAN": {"neighbours_ang": "4 B at 2.113, 6 As at 2.421", "bader_charge_e": -0.1, "gap_on_a_mesh_that_misses_the_band_edges_eV": 1.74}}, {"height_ang": 5.88, "segregation_energy_eV": {"r2SCAN": 0.283}, "r2SCAN": {"neighbours_ang": "4 As at 2.135, 6 B at 2.411", "bader_charge_e": -0.1, "gap_on_a_mesh_that_misses_the_band_edges_eV": 1.74}}, {"height_ang": -7.96, "segregation_energy_eV": {"r2SCAN": 0.282}, "r2SCAN": {"neighbours_ang": "4 As at 2.135, 6 B at 2.411", "bader_charge_e": -0.1, "gap_on_a_mesh_that_misses_the_band_edges_eV": 1.74}}], "relaxation_volume_at_the_reference_from_the_cell's_pressure_r2SCAN_ang3": 4.7, "clean_fault_r2SCAN": {"energy_mJ_per_m2": 15.7, "expansion_along_the_normal_ang": 0.021, "volume_for_each_site_ang3": 13.73}, "perfect_crystal_r2SCAN": {"space_group": "F-43m (216)", "unstrained_cell_to_which_the_indices_refer": {"a_ang": 4.787, "b_ang": 4.787, "c_ang": 4.787, "alpha": 90.0, "beta": 90.0, "gamma": 90.0}, "bulk_modulus_at_fixed_shape_and_sites_GPa": 142, "unstrained_gap_on_its_own_denser_mesh_eV": 1.4}, "structures_r2SCAN": {"about": "The atoms are those nearest the guest, in Å from it, with z along the fault's normal.", "cell_ang": [[10.154, -5.862, 0.0], [0.0, 11.725, 0.0], [0.0, 0.0, 33.204]], "at_a_height_of_-0.06_ang": ["He 0.000 0.000 0.000", "B 1.724 0.995 -0.995", "B -1.725 0.995 -0.995", "B -0.001 -1.991 -0.995", "As 1.730 0.999 1.119", "As -1.732 0.999 1.119", "As -0.001 -1.999 1.119", "As -0.001 1.964 -1.682", "As 1.701 -0.983 -1.682", "As -1.702 -0.983 -1.682", "B -0.001 1.957 1.798", "B 1.694 -0.979 1.798", "B -1.696 -0.979 1.798"], "at_the_reference": ["He 0.000 0.000 0.000", "B 1.723 0.995 -0.703", "B -1.726 0.995 -0.703", "B -0.001 -1.992 -0.703", "B -0.001 -0.001 2.115", "As -0.001 1.976 -1.397", "As 1.711 -0.989 -1.397", "As -1.713 -0.989 -1.397", "As 1.711 0.988 1.400", "As -0.001 -1.978 1.400", "As -1.713 0.987 1.400"]}, "run_times": ["r²SCAN relaxation of the perfect crystal, in VASP (2 atoms): 78 s on 16 vCPUs (AMD EPYC).", "r²SCAN relaxation of a fault, with single points of it and of the perfect crystal, in VASP (24 atoms): 210 s on 32 vCPUs (AMD EPYC).", "a search of a guest's sites and forms on the learned potential PET-MAD (288 atoms): 285 s on 16 vCPUs (AMD EPYC).", "r²SCAN runs of the wide cell without a guest, in VASP, 2 runs (288 atoms): 1,099 to 4,587 s each on 32 vCPUs (AMD EPYC, Intel Xeon).", "r²SCAN relaxation and single point of a guest at one site, in VASP, 8 runs (289 atoms): 4,794 to 6,991 s each on 32 vCPUs (AMD EPYC, Intel Xeon).", "HSE06 single points on r²SCAN's structures, in VASP, 2 runs (289 atoms): 6,321 to 8,549 s each on 32 vCPUs (AMD EPYC).", "PBEsol search for the perfect crystal's volume, in VASP (2 atoms): 12 s on 16 vCPUs (AMD EPYC).", "PBEsol single points on r²SCAN's structures, in VASP, 2 runs (289 atoms): 483 to 815 s each on 32 vCPUs (AMD EPYC)."]}